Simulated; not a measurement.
{"formula": "Fr2Mg2S3", "space_group": "C2/m", "property": "Bader charges", "method": {"name": "r²SCAN+rVV10, with Bader's analysis of the density", "program": "our DFT code", "known_error": "In our tests on over 100 crystals, our DFT code's and VASP's mean charges of an element differed by 0.01 e in the median, and by about 0.3 e at most, in perchlorates, where our DFT code's match a calculation with all the electrons."}, "notes": ["Sites are numbered by element in the order of the structure's list, and are given only where an element's atoms differ by 0.05 e or more.", "A Bader charge is not an oxidation state: in a salt it's usually smaller, and in an alloy it also counts how the atoms share the space.", "Our own script averages the atoms' charges, and gives any maximum of the density on a bond between two like atoms of a non-metal or metalloid to those atoms.", "The values leave out spin–orbit coupling.", "The remaining notes are on the crystal's structure and ground state.", "Nearly all the compounds of Fr from which the hull is built are copies of like elements' compounds, so a missing competing phase is likelier than usual.", "The gap in r²SCAN+rVV10 is typically 20 to 30% too narrow, by our tests."], "structure": {"cell": {"a": 13.7, "b": 4.182, "c": 8.826, "beta": 123.63}, "sites": [["Fr", "4i", 0.4257, 0, 0.6437], ["Mg", "4i", 0.1923, 0, 0.0645], ["S", "2a", 0, 0, 0], ["S", "4i", 0.1953, 0, 0.7833]], "relaxed_in": "r²SCAN+rVV10", "starting_structure": "a guess, made by putting other elements into another crystal's structure, with its cell estimated from like compounds, by learned potentials and a fit to DFT's volumes"}, "values": {"mean_charges_e": {"Fr": 0.79, "Mg": 1.67, "S": -1.64}, "charges_of_unlike_sites_e": {"S1": -1.61, "S2": -1.66}, "mean_basin_volumes_Å3": {"Fr": 41.3, "Mg": 6.3, "S": 38.4}}, "ground_state": {"method": "r²SCAN+rVV10", "program": "our DFT code", "energy_above_hull_meV_per_atom": 23, "magnetic_order": "none"}, "run_times": {"this_property": ["Our DFT code, r²SCAN+rVV10 single point with Bader charges (7 atoms, 200 k-points): 42 s on 4 vCPUs (Intel Xeon)."]}}